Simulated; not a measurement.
{"formula": "Y8CuSe7", "space_group": "Fm-3m", "property": "electric field gradients and quadrupole couplings", "method": {"name": "r²SCAN", "program": "dft", "known_error": "In our tests on 74 crystals, 83 quadrupole couplings of various elements lay typically 10% from the measured ones, and within 25% four times in five, though small ones can be far off."}, "notes": ["The gradients are for atoms at rest. Vzz is the tensor's principal value of largest size. A site's number counts its element's sites in the structure's order."], "caution": "Some of these results are doubtful; see the notes after them.", "values": {"sites": {"Y1": {"Vzz_1e21_V_per_m2": 0.0}, "Y2": {"Vzz_1e21_V_per_m2": -3.82, "asymmetry": 0.0}, "Cu": {"Vzz_1e21_V_per_m2": 0.0}, "Se1": {"Vzz_1e21_V_per_m2": 0.0}, "Se2": {"Vzz_1e21_V_per_m2": 2.68, "asymmetry": 0.76, "Vzz_axis": "along ⟨100⟩ (towards a neighbouring Y)"}}}, "structure": {"cell": {"a": 11.546}, "sites": [["Y", "8c", 0.25, 0.25, 0.25], ["Y", "24e", 0.2377, 0, 0], ["Cu", "4a", 0, 0, 0], ["Se", "4b", 0.5, 0.5, 0.5], ["Se", "24d", 0, 0.25, 0.25]], "relaxed_in": "r²SCAN", "starting_structure": "a guess, made by putting other elements into another crystal's structure, and relaxing or resizing it with learned potentials"}, "ground_state": {"method": "r²SCAN", "program": "dft", "energy_above_hull_meV_per_atom": 4, "magnetic_order": "none"}, "notes_on_the_results": {"notes": ["By Löwdin's projections, Se2's p orbital along the axis of Vzz holds 1.56 electrons, and the two across it 1.57 each on average. These counts move charge from anions to cations, so they compare only between sites with like neighbours, and to about 0.03 electron. In our tests an imbalance of under 0.2 electron followed the gradient poorly.", "At Y2, a coarser mesh of k-points may change the gradient by up to a quarter, or by 0.04 × 10²¹ V/m² where it is small."]}, "run_times": {"this_property": ["r²SCAN single point with electric field gradients (16 atoms, 8×8×8 k-mesh): 12 s on 16 vCPUs (AMD EPYC).", "r²SCAN single point with electric field gradients (16 atoms, 6×6×6 k-mesh): 25 s on 4 vCPUs (AMD EPYC).", "r²SCAN single point (16 atoms, 8×8×8 k-mesh): 19 s on 16 vCPUs (AMD EPYC).", "Together these used 9.9 vCPU-minutes."]}}